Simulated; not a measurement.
{"formula": "Sc10RuPd3", "space_group": "P6_3/mmc", "property": "Bader charges", "method": {"name": "r²SCAN, with Bader's analysis of the density", "program": "our DFT code", "known_error": "In our tests on over 100 crystals, our DFT code's and VASP's mean charges of an element differed by 0.01 e in the median, and by about 0.3 e at most, in perchlorates, where our DFT code's match a calculation with all the electrons."}, "notes": ["A Bader charge is not an oxidation state: in a salt it's usually smaller, and in an alloy it also counts how the atoms share the space.", "Our own script averages the atoms' charges, and gives any maximum of the density on a bond between two like atoms of a non-metal or metalloid to those atoms.", "Electrons between the atoms, as in an electride, count as an atom's unless the density has a maximum there."], "caution": "Some of these results are doubtful; see the notes after them.", "values": {"mean_charges_e": {"Sc": null, "Ru": -3.19, "Pd": -2.37}, "mean_basin_volumes_Å3": {"Sc": 14.8, "Ru": 34.2, "Pd": 31.9}, "electrons_outside_the_atoms_per_formula_unit": null}, "structure": {"cell": {"a": 8.682, "c": 8.822}, "sites": [["Sc", "2a", 0, 0, 0], ["Sc", "6h", 0.5414, 0.0828, 0.25], ["Sc", "12k", 0.2061, 0.4122, 0.0563], ["Ru", "2c", "1/3", "2/3", 0.25], ["Pd", "6h", 0.8814, 0.7628, 0.25]], "relaxed_in": "r²SCAN", "starting_structure": "a guess, made by putting other elements into another crystal's structure, and relaxing or resizing it with learned potentials"}, "ground_state": {"method": "r²SCAN", "program": "our DFT code", "energy_above_hull_meV_per_atom": 5, "magnetic_order": "ferromagnetic"}, "notes_on_the_results": {"notes": ["The density has maxima away from the nuclei, whose 1.18 electrons per formula unit belong to no atom.", "Some are so faint that a small change of the density could remove them. Sc has +1.15 e with them and about +1.03 without, so its charge is not settled.", "The basins leave out 4% of the cell, where the density is under 0.001 electrons per bohr³ or belongs to no atom.", "The remaining notes are on the crystal's structure and ground state.", "DFT often gives a metal weak moments that the real one lacks, so this one's may not be real."]}, "run_times": {"this_property": ["Our DFT code, r²SCAN single point with Bader charges (28 atoms, 6×6×6 k-mesh, spin-polarised): 4.3 min on 16 vCPUs (Intel Xeon)."]}}